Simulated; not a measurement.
{"formula": "Ba3ZnIrO6", "space_group": "C2/c", "property": "magnetic ground state among collinear orders", "method": {"name": "r²SCAN", "program": "The DFT code, and the DFT code for spin–orbit coupling, in r²SCAN's locally collinear form", "known_error": "On insulators without a U in our tests, it told rightly whether a magnet has a net moment or is an antiferromagnet in 124 of 135, missed measured ordered moments by 0.4 μB on average, and gave an order to 9 of 22 that really have none. Its competing phases and elements may have used one too. Put on one zero, their energies agreed within 0.13 meV per atom in nine of ten, but about one magnetic run in fifty ended in another state."}, "notes": ["The moments are spins alone, and a site's is that within a sphere whose radius is about 0.4 of its atom's shortest bond. That holds only a third to three quarters of a 4d or 5d ion's spin.", "A label such as O2 counts that element's sites, in the structure's order.", "The values with spin–orbit coupling rest on a further run, with no atom moved and the spins started along c. All the others leave it out.", "The ground state's two gaps alone don't show whether spin–orbit coupling has inverted the bands.", "The magnetic orders were compared without spin–orbit coupling, which is strong on Ir, and can change which is lowest."], "caution": "Some of these results are doubtful; see the notes after them.", "values": {"magnetic_order": "ferromagnetic", "kind_of_order_is_decided_in_this_method": false, "net_moment_μB_per_formula_unit": 1.0, "magnetisation_T": 0.068, "site_moments_μB": {"Ir": 0.47, "O2": 0.05, "O1": 0.08}, "with_spin_orbit": {"sizes_of_spin_moments_μB": {"Ir": 0.2}, "net_spin_moment_μB_per_formula_unit": 0.41}, "without_it_on_the_same_k_points": {"sizes_of_spin_moments_μB": {"Ir": 0.47}, "net_spin_moment_μB_per_formula_unit": 1.0}, "list_of_orders": [{"order": "parallel spins", "energy_meV_per_magnetic_atom": 0}, {"order": "spins opposed in none of the Ir–Ir pairs at 5.77 Å, all at 6.10 Å and half at 6.20 Å", "energy_meV_per_magnetic_atom": 0.3}, {"order": "spins opposed in none of the Ir–Ir pairs at 5.77 Å, none at 6.10 Å and all at 6.20 Å", "energy_meV_per_magnetic_atom": 1.0}, {"order": "spins opposed in all of the Ir–Ir pairs at 5.77 Å, all at 6.10 Å and none at 6.20 Å", "energy_meV_per_magnetic_atom": 4.9}]}, "structure": {"cell": {"a": 9.39, "b": 10.051, "c": 7.258, "beta": 93.29}, "sites": [["Ba", "4e", 0, 0.1159, 0.25], ["Ba", "8f", 0.1812, 0.4338, 0.3951], ["Zn", "4e", 0, 0.7593, 0.25], ["Ir", "4c", 0.25, 0.25, 0], ["O", "8f", 0.0725, 0.3458, 0.0619], ["O", "8f", 0.1213, 0.0985, 0.9094], ["O", "8f", 0.2012, 0.3141, 0.7306]], "relaxed_in": "r²SCAN", "starting_structure": "a guess, made by putting other elements into another crystal's structure, and relaxing or resizing it with learned potentials"}, "ground_state": {"method": "r²SCAN", "program": "The DFT code, and the DFT code for spin–orbit coupling, in r²SCAN's locally collinear form", "energy_above_hull_meV_per_atom": 0}, "notes_on_the_results": {"notes": ["By their coarse meshes of k-points, the list's energies can be several meV off.", "The runs in the list of orders may have filled the orbitals otherwise than the ground state, in which case their energies don't measure only the coupling of its spins.", "The crystal's relaxation began in space group R-3c with 22 atoms in the primitive cell, and didn't keep that symmetry.", "The magnetic order is undecided, since the lowest states are too close to rank with confidence. One of them has opposed spins and no net moment, and the values are for another.", "This is the lowest state found from 15 collinear starts. The list's distances and energies, per Ir, are from rougher runs with fewer k-points, on one structure close to the final one. With the two compared states relaxed and with the full k-points, the best other state lies 0.3 meV per Ir higher. The list leaves out further states, from +5.7 up.", "The starting structure's symmetry leaves electrons in a partly filled degenerate level, so strains that split it were tried too, and led to this state.", "Parallel spins gain 85 meV per Ir on leaving the crystal's symmetry, under which the electrons share a degenerate level's orbitals equally. That comes from filling some of those orbitals rather than others, together with the distortion, and mostly from the filling if the atoms hardly move.", "Without a U, the gap in r²SCAN of a compound with moments on an open d shell can be several times too narrow.", "The two runs' gaps are 0.30 eV with the coupling and 0.14 eV without it. The gap with the coupling is given as it stands, so its difference from the ground state's own gap includes the change of PAW data. The spins' common axis was held where it started, and another may be lower in energy.", "With spin–orbit coupling, Ir's spin density can point many ways within each atom, and r²SCAN has no unique form for that. The run with it takes the locally collinear form, which follows the spin's direction at each point. The gap and Ir's spin can depend strongly on that choice, and on the code. The projected form, which is the DFT code's default and takes only the spin along one axis, tends to give narrower gaps, and the multicollinear form wider ones. None is known to be the most accurate.", "The integral of the spin density's size, whatever its direction, is 1.04 μB per formula unit with the coupling and 1.09 without it."]}}